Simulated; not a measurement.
{"series": "Wet etching by H₃PO₄ with H₃O⁺, with 3 further water molecules: Si–N(SiH₃)₂, with NH₂ or OH on the centre", "what_changes": "the number of OH groups on the centre", "about": "These values are gathered from the members' own records, and the series may have further members that aren't given here. A pair of members is compared in the methods that have both. The methods disagree on it if two put it in opposite orders, each by more than any stated margin, and it's otherwise too close to tell if one is within that margin. Signs are counted likewise. A percentage is null where the mean size is within the margin. Agreement between methods doesn't show that they're right.", "quantities": [{"quantity": "the free-energy barrier at 25 °C, in kJ/mol, as the largest rise from the separate reactants, their complex or an intermediate", "methods_and_checks": ["Each cluster is a free molecule, whose name gives the bond that breaks after a dash, or as atoms 1 and 2 of its SMILES, and one step's rate isn't a film's etch rate. The functionals' values are def2-TZVPD single points by PySCF 2.15.1, in SMD water unless another continuum is named, on B3LYP-D4's structures, which a learned potential proposed, and with B3LYP-D4's vibrations. Any CCSD(T) is Psi4 1.11's DLPNO, with MP2's correction to the basis limit and ωB97M-V's solvation. The separate reactants are the cluster alone, and the etchant with its waters, each at 1 mol/L but for water, which is pure. Every method's barrier is along the path whose top is the lowest found by ωB97M-V, though it may start from a minimum beside that path, and every method's highest free energy is on that same path, which needn't be the lowest by the other methods. These calculations missed their check against measurements. ωB97M-V's barriers are 13 kJ/mol (17%) off on average for molecules in water, and order 49 of 53 clearly different pairs rightly, but its differences are about as far off as the measured ones are large. Against films' etch rates it's 27 kJ/mol (30%) off for Si, Ge and their compounds, and 44 (54%) too low for metals' oxides. It orders only 24 of 35 clear pairs of films rightly, and wrongly makes nitride faster than silica in dilute HF, and Ge slower than Si in H₂O₂.", "The etchant's parts start together, and the cost of bringing them together from a dilute bath is left out."]}, {"quantity": "the path's highest free energy above the separate reactants at 25 °C, in kJ/mol", "methods_and_checks": ["Each cluster is a free molecule, whose name gives the bond that breaks after a dash, or as atoms 1 and 2 of its SMILES, and one step's rate isn't a film's etch rate. The functionals' values are def2-TZVPD single points by PySCF 2.15.1, in SMD water unless another continuum is named, on B3LYP-D4's structures, which a learned potential proposed, and with B3LYP-D4's vibrations. Any CCSD(T) is Psi4 1.11's DLPNO, with MP2's correction to the basis limit and ωB97M-V's solvation. The separate reactants are the cluster alone, and the etchant with its waters, each at 1 mol/L but for water, which is pure. Every method's barrier is along the path whose top is the lowest found by ωB97M-V, though it may start from a minimum beside that path, and every method's highest free energy is on that same path, which needn't be the lowest by the other methods. These calculations missed their check against measurements. ωB97M-V's barriers are 13 kJ/mol (17%) off on average for molecules in water, and order 49 of 53 clearly different pairs rightly, but its differences are about as far off as the measured ones are large. Against films' etch rates it's 27 kJ/mol (30%) off for Si, Ge and their compounds, and 44 (54%) too low for metals' oxides. It orders only 24 of 35 clear pairs of films rightly, and wrongly makes nitride faster than silica in dilute HF, and Ge slower than Si in H₂O₂.", "The etchant's parts start together, and the cost of bringing them together from a dilute bath is left out."], "members": [{"member": "Si(NH₂)₃–N(SiH₃)₂", "ωB97M-V": -4.3, "PBE0-D3(BJ)": -8.6, "r²SCAN-D4": -7.4, "LC-ωPBE-D3(BJ)": -8.9, "ωB97M-V in C-PCM": 7.9}, {"member": "Si(NH₂)₂(OH)–N(SiH₃)₂", "ωB97M-V": -5.2, "PBE0-D3(BJ)": -10.8, "r²SCAN-D4": -11.3, "LC-ωPBE-D3(BJ)": -8.5, "ωB97M-V in C-PCM": 3.3}, {"member": "Si(NH₂)(OH)₂–N(SiH₃)₂", "ωB97M-V": 26.7, "PBE0-D3(BJ)": 14.8, "r²SCAN-D4": 10.2, "LC-ωPBE-D3(BJ)": 18.7, "ωB97M-V in C-PCM": 42.3}, {"member": "Si(OH)₃–N(SiH₃)₂", "ωB97M-V": 63.7, "PBE0-D3(BJ)": 66.8, "r²SCAN-D4": 65.6, "LC-ωPBE-D3(BJ)": 70.0, "ωB97M-V in C-PCM": 64.2}], "agreement": {"margin": 4.0, "all methods": {"on_each_member's_sign": {"agree": 2, "disagree": 1, "too_close_to_tell": 1}, "on_each_pair's_order": {"agree": 5, "disagree": 0, "too_close_to_tell": 1}}, "PBE0-D3(BJ) against ωB97M-V": {"on_each_member's_sign": {"agree": 4, "disagree": 0}, "on_each_pair's_order": {"agree": 5, "disagree": 0, "too_close_to_tell": 1}, "mean_difference": -4.68, "mean_absolute_difference_as_percent_of_the_mean_size": 24.9, "mean_absolute_difference_in_changes_between_members_as_percent_of_their_mean_size": 19.5}, "r²SCAN-D4 against ωB97M-V": {"on_each_member's_sign": {"agree": 4, "disagree": 0}, "on_each_pair's_order": {"agree": 5, "disagree": 0, "too_close_to_tell": 1}, "mean_difference": -5.95, "mean_absolute_difference_as_percent_of_the_mean_size": 27.6, "mean_absolute_difference_in_changes_between_members_as_percent_of_their_mean_size": 24.5}, "LC-ωPBE-D3(BJ) against ωB97M-V": {"on_each_member's_sign": {"agree": 4, "disagree": 0}, "on_each_pair's_order": {"agree": 5, "disagree": 0, "too_close_to_tell": 1}, "mean_difference": -2.4, "mean_absolute_difference_as_percent_of_the_mean_size": 22.2, "mean_absolute_difference_in_changes_between_members_as_percent_of_their_mean_size": 18.6}, "ωB97M-V in C-PCM against ωB97M-V": {"on_each_member's_sign": {"agree": 2, "disagree": 1, "too_close_to_tell": 1}, "on_each_pair's_order": {"agree": 5, "disagree": 0, "too_close_to_tell": 1}, "mean_difference": 9.2, "mean_absolute_difference_as_percent_of_the_mean_size": 36.8, "mean_absolute_difference_in_changes_between_members_as_percent_of_their_mean_size": 20.6}}}]}